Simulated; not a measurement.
{"formula": "Fe9Rh7", "space_group": "Pm-3m", "property": "orbital make-up of the electronic states", "method": {"name": "r²SCAN, with Löwdin's projections of the states", "program": "our DFT code", "known_error": "In our tests on 61 crystals, our DFT code and VASP agreed within 0.05 eV on a centre and 1 point on a share nine times in ten, but another choice of orbitals often changes a share by 10 to 60% of itself, and typically moves a centre by 0.1 eV, or by 0.3 for an early metal's d and 0.7 for a metal's p."}, "notes": ["Our DFT code projects the states on free atoms' orbitals, made orthogonal by Löwdin's method, and our own script averages over energy, so counts and shares are approximate.", "A shell's centre is the mean energy of the middle 80% of its filled states, over all its element's atoms, and its marks are the means around their 10% and 90% points. Its count includes its share of the bonds, so a formally empty shell has one too.", "Energies are from the Fermi level, and states are counted down to −12 eV. A shell may have gaps between its marks, so its centre is a mean and needn't be a level. Weight in a distant band can pull a mark far out, and the centre too.", "Densities of states are of both spins, and are converged to about 5%, except beside narrow peaks and in dips. Those at the Fermi level are averaged over about 0.1 eV, so beside a steep edge they take in its tail.", "The rest of the states lies in shells that aren't named, such as most elements' outer s, or in no orbital, as between the atoms. Most metals' empty p shells aren't projected on, so their neighbours' counts and shares take in part of that weight.", "The remaining notes are on the crystal's structure and ground state.", "r²SCAN can give a metal moments that are too large, or that the real one lacks, and can choose the wrong order."], "caution": "The crystal's structure or ground state is in some doubt; see the notes after the results.", "structure": {"cell": {"a": 5.96}, "sites": [["Fe", "1a", 0, 0, 0], ["Fe", "8g", 0.2473, 0.2473, 0.2473], ["Rh", "1b", 0.5, 0.5, 0.5], ["Rh", "3c", 0, 0.5, 0.5], ["Rh", "3d", 0.5, 0, 0]], "relaxed_in": "r²SCAN", "starting_structure": "a guess, made by putting other elements into another crystal's structure, and relaxing or resizing it with learned potentials"}, "values": {"filled_shells": {"Fe 3d": {"electrons_per_atom": 6.5, "centre_eV": -3.77, "lower_mark_eV": -5.7, "upper_mark_eV": -1.4}, "Rh 4d": {"electrons_per_atom": 8.4, "centre_eV": -3.37, "lower_mark_eV": -5.6, "upper_mark_eV": -1.6}}, "states_at_the_fermi_level_per_eV_per_atom": 0.61, "mean_states_per_eV_per_atom_in_ranges_from_the_fermi_level": {"−1.5 to 0 eV": 0.53, "−0.3 to 0 eV": 0.32, "0 to 0.3 eV": 1.0, "0 to 1.5 eV": 1.2}, "shares_at_the_fermi_level_percent": {"Fe 3d": 74, "Rh 4d": 16, "the rest": 10}, "states_at_the_fermi_level_per_eV_per_atom_of_its_element": {"Fe 3d": 0.81, "Rh 4d": 0.22}}, "ground_state": {"method": "r²SCAN", "program": "our DFT code", "energy_above_hull_meV_per_atom": 0, "magnetic_order": "ferromagnetic"}, "notes_on_the_results": {"notes": ["Within 1.5 eV of the Fermi level the density of states, per eV and atom and averaged over about 0.1 eV, is highest (1.47) at +0.80 eV. Within 1.5 eV of the Fermi level it is lowest (0.15) at −0.45 eV.", "The remaining notes are on the crystal's structure and ground state.", "The ground state leaves out spin–orbit coupling, which is strong on Rh, and can change or remove the moments, and with them the order and any gap."]}, "run_times": {"this_property": ["Our DFT code, r²SCAN single point with density of states (16 atoms, 6×6×6 k-mesh, 11×11×11 k-mesh for the density of states, spin-polarised): 44 s on 16 vCPUs (Intel Xeon)."]}}